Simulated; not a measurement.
{"property": "ideal biaxial strength", "host": "CoAl", "host_structure": "B2", "load": "biaxial tension in (1 1 0)", "series": ["Ideal strengths of B2 CoAl", "The ideal strength of B2 crystals in biaxial tension in (1 1 0)"], "definition": "The crystal is stretched equally along x and y, in (1 1 0), as in a strained film. It is free along the normal, and its atoms relax. The stress is the mean of xx and yy. The x axis is along [0 0 1]. The ideal strength is the first peak of the true stress against the engineering strain, along a path that keeps the cell's periodicity and the symmetry that the load leaves. It is an upper bound for a crystal with no defects, and real ones usually fail far below it.", "method": "r²SCAN, PBEsol and RPBE each relaxed the crystal and followed its own path, in VASP 6.6.1 (a patched build), in a cell of 2 atoms with 6,750 k-points and Methfessel–Paxton smearing of 0.2 eV. All values are from plane waves to 600 eV and the PAW datasets Co_sv_GW and Al. Stresses were corrected for the basis's Pulay stress. An optimiser of ours relaxed whatever the load's symmetry leaves free, until what was left should change the stress by about 1% or 0.02 GPa, though a point, even the peak, can be some 6% high where the crystal is about to give way. The highest point was then nudged, within that symmetry, and relaxed again more tightly. A fall of under 2% or 0.12 GPa isn't counted as a peak. The peak is the highest calculated point, so its strain can be off by half a step, and its stress can be about 2% low. The runs had no spin. r²SCAN's path was tested near its highest stress, and further back if it was unstable there. The test took the phonons by finite displacements (Phonopy), at the 16 wavevectors of a supercell of 32 atoms with 192 k-points, and long waves in every direction from the elastic constants under that stress. It misses instabilities at other wavevectors, and any that has healed by that strain. Wavevectors are in the conventional cell's reciprocal vectors. There is no spin–orbit coupling, zero-point motion or temperature.", "known_errors": "Values of this sort haven't been checked against measurements. In a sample of cases, a finer k-mesh with less smearing moved most peaks by under 1%, but several metals' by up to 7%. Where a curve pauses, the mesh can also decide whether that pause counts as the first peak, and so change the value severalfold. Single points in a second code, our DFT code, on the same structures gave most peak stresses within 2%, and all over 1 GPa within 6%. A metal's first slope is less certain than its peak. ", "doubts": ["Some of these results are doubtful; see the notes after them."], "peak_stress_GPa": {"r2SCAN": 27.0, "PBEsol": 24.2, "RPBE": 21.3}, "agreement": "The methods span 5.7 GPa, or 24% of their mean size.", "strain_at_the_peak_percent": {"r2SCAN": 13.1, "PBEsol": 12.0, "RPBE": 12.0}, "how_the_path_ends": {"r2SCAN, PBEsol and RPBE": "The stress passes through a smooth peak."}, "earlier_instability": "In r²SCAN no tested phonon or long wave is clearly unstable at a strain of 12.0%, where the stress is 99% of its highest.", "peak_stress_over_modulus_under_this_load_r2SCAN": 0.06, "unstrained_crystal": {"space_group": "Pm-3m (221)", "conventional_cell_to_which_the_indices_refer": {"r2SCAN": {"a_ang": 2.82}, "PBEsol": {"a_ang": 2.824}, "RPBE": {"a_ang": 2.873}}, "modulus_under_this_load_from_the_elastic_constants_r2SCAN_GPa": 452, "the_same_from_a_parabola_through_the_path's_first_three_points_r2SCAN_GPa": 450, "structure_r2SCAN": {"cell_ang": [[0.0, 1.994, 1.994], [0.0, -1.994, 1.994], [2.82, 0.0, 0.0]], "atoms_ang": ["Co 0.000 0.000 0.000", "Al 1.410 0.000 1.994"]}}, "path_r2SCAN": {"columns": ["strain_percent", "stress_GPa", "energy_meV_per_atom", "volume_change_percent", "strain_along_z_percent", "the_Co–Co_bond_that_stretches_most_ang"], "rows": ["0.0 | 0.0 | 0.0 | 0.0 | 0.0 | 2.82", "0.8 | 3.45 | 1.8 | 1.2 | -0.4 | 2.842", "2.0 | 8.07 | 11.5 | 3.0 | -1.0 | 2.876", "4.0 | 14.4 | 43.4 | 5.9 | -2.0 | 2.933", "6.0 | 19.3 | 91.7 | 8.8 | -3.1 | 2.989", "8.0 | 22.8 | 152.3 | 11.6 | -4.3 | 3.045", "10.0 | 25.4 | 222.1 | 14.2 | -5.6 | 3.102", "12.0 | 26.7 | 297.7 | 16.4 | -7.2 | 3.158", "13.1 | 27.0 | 340.9 | 17.5 | -8.2 | 3.189", "14.0 | 26.8 | 375.6 | 18.1 | -9.1 | 3.215", "15.0 | 26.3 | 413.9 | 18.7 | -10.2 | 3.243", "16.0 | 25.6 | 451.2 | 19.2 | -11.4 | 3.271"]}, "tests_of_stability_r2SCAN": {"columns": ["strain_percent", "lowest_phonon", "stiffness_of_the_softest_long_wave_GPa"], "rows": ["12.0 | 1.89 THz at q = (0, 0.5, 0.5) | 4.2"]}, "path_PBEsol_strain_percent_and_stress_GPa": "0.0 -0.01; 0.8 3.19; 2.0 7.41; 4.0 13.2; 6.0 17.6; 8.0 20.9; 10.0 23.1; 12.0 24.2; 14.0 24.1; 16.0 23.0", "path_RPBE_strain_percent_and_stress_GPa": "0.0 0.05; 0.8 2.81; 2.0 6.54; 4.0 11.6; 6.0 15.5; 8.0 18.4; 10.0 20.3; 12.0 21.3; 14.0 21.2; 16.0 20.0", "at_the_highest_stress_r2SCAN": {"space_group": "Cmmm (65)", "stresses_xx_yy_zz_yz_xz_xy_GPa_tension_positive": [20.8, 33.2, 0.0, 0.0, 0.0, 0.0], "bonds_in_the_cell_with_their_lengths_unstrained_and_here_ang": ["1 Co–Co: 2.82 to 3.19", "1 Al–Al: 2.82 to 3.19", "4 Co–Al: 2.44 to 2.76", "2 Co–Co: 2.82 to 2.90", "2 Al–Al: 2.82 to 2.90", "4 Co–Al: 2.44 to 2.43"], "structure": {"cell_ang": [[0.0, 2.255, 1.831], [0.0, -2.255, 1.831], [3.189, 0.0, 0.0]], "atoms_ang": ["Co 0.000 0.000 0.000", "Al 1.595 0.000 1.831"]}}, "notes_on_the_results": {"doubts": ["At the highest stress, r²SCAN has a state with moments of up to 0.51 μB that is 25.3 meV an atom lower. On the same structure its stress is about 25.2 GPa, against 27.0 without spin.", "That order isn't included."]}, "run_times": ["r²SCAN relaxation of the crystal, in VASP (2 atoms): 185 s on 16 vCPUs (Intel Xeon).", "r²SCAN relaxations along the path, in VASP (2 atoms): 893 s on 16 vCPUs (AMD EPYC).", "r²SCAN single point at the peak, and a trial of moments, in VASP (2 atoms): 241 s on 16 vCPUs (AMD EPYC).", "r²SCAN phonons and stiffness of the unstrained crystal, in VASP (32 atoms): 1,684 s on 32 vCPUs (AMD EPYC).", "r²SCAN phonons and stiffness of the strained crystal, in VASP (32 atoms): 6,523 s on 32 vCPUs (AMD EPYC).", "PBEsol relaxation of the crystal, in VASP (2 atoms): 27 s on 16 vCPUs (Intel Xeon).", "PBEsol relaxations along the path, in VASP (2 atoms): 358 s on 16 vCPUs (Intel Xeon).", "RPBE relaxation of the crystal, in VASP (2 atoms): 32 s on 16 vCPUs (Intel Xeon).", "RPBE relaxations along the path, in VASP (2 atoms): 471 s on 16 vCPUs (AMD EPYC)."]}